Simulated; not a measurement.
{"series": "Ni clusters on Ag(111)", "what_changes": "the number of atoms", "about": "These values are gathered from the members' own records, and the series may have further members that aren't given here. A pair of members is compared in the methods that have both. The methods disagree on it if two put it in opposite orders, each by more than any stated margin, and it's otherwise too close to tell if one is within that margin. Signs are counted likewise. A percentage is null where the mean size is within the margin. Agreement between methods doesn't show that they're right.", "quantities": [{"quantity": "binding of the last atom, against a lone adatom, in eV", "methods_and_checks": ["Slab DFT in our DFT code, on the lowest flat and heaped clusters that a search with learned potentials and DFT found. Each semilocal method relaxed those, and any hybrid's or VASP's values are single points. A positive binding is a gain. One that breaks or much stretches a bond of the slab counts as reacted, and is used only where no other was found, or where most clusters react. A cluster is heaped if an atom sits on top of others, or stands over 1.2 Å above one and clearly further from the slab, so an upright one counts. Any other is called flat, and can be tilted, puckered or even three-dimensional. Either may be a saddle. This method missed our own marks against measurements. In r²SCAN+rVV10, dimers' binding on metals had a median error of 47% (0.09 eV; always guessing the measured median gives 34%), too strong in 6 of 14, with the right sign in 10 of 11 changes over 0.1 eV. Lone atoms' binding, nearly all on metals, had a median error of 26% (0.53 eV; always guessing the measured median gives 15%), too strong in 21 of 26, with the right sign in 48 of 62 changes over 0.1 eV. Whether the flat cluster of six is the lower gave the observed wetting in 50 of 59 pairs, and wrongly said 'wets' in 9 and 'does not wet' in 0, while guessing that metals alone are wetted gets 50. No nitride, silica or passivated face was among these. The search can miss a form's lowest cluster, and the slab, its mesh or a sheet's cell can be too small. A search of twice the effort from another seed, on 25 random pairs whose surface mostly stays intact, ended over 0.1 eV lower for 8 of 129 structures and as much higher for 1 (by at most 1.2 eV, or 11% of that one's binding against free atoms). It found 6 forms that the first hadn't, and missed 3. With a denser mesh (and a metal one layer thicker) or a wider sheet, the binding per atom of 12 clusters of four against free atoms moved by at most 0.09 eV (2%). Heaped less flat moved by at most 0.11 eV (10% of its mean size), but for one case whose new search missed the lowest heap, by 2.0 eV."], "members": [{"member": "2 atoms", "r²SCAN+rVV10": 0.54, "RPBE": 0.68}, {"member": "3 atoms", "r²SCAN+rVV10": 1.28, "RPBE": 1.22}, {"member": "4 atoms", "r²SCAN+rVV10": 1.0, "RPBE": 1.1}, {"member": "5 atoms", "r²SCAN+rVV10": 1.32, "RPBE": 1.21}, {"member": "6 atoms", "note": "Its own record lists doubts.", "r²SCAN+rVV10": 1.06, "RPBE": 1.01}], "agreement": {"margin": 0.05, "RPBE against r²SCAN+rVV10": {"on_each_member's_sign": {"agree": 5, "disagree": 0}, "on_each_pair's_order": {"agree": 8, "disagree": 1, "too_close_to_tell": 1}, "mean_difference": 0.004, "mean_absolute_difference_as_percent_of_the_mean_size": 8.8, "mean_absolute_difference_in_changes_between_members_as_percent_of_their_mean_size": 35.9}}}, {"quantity": "energy per atom over the bulk metal, in eV", "methods_and_checks": ["Slab DFT in our DFT code, on the lowest flat and heaped clusters that a search with learned potentials and DFT found. Each semilocal method relaxed those, and any hybrid's or VASP's values are single points. A positive binding is a gain. One that breaks or much stretches a bond of the slab counts as reacted, and is used only where no other was found, or where most clusters react. A cluster is heaped if an atom sits on top of others, or stands over 1.2 Å above one and clearly further from the slab, so an upright one counts. Any other is called flat, and can be tilted, puckered or even three-dimensional. Either may be a saddle. This method missed our own marks against measurements. In r²SCAN+rVV10, dimers' binding on metals had a median error of 47% (0.09 eV; always guessing the measured median gives 34%), too strong in 6 of 14, with the right sign in 10 of 11 changes over 0.1 eV. Lone atoms' binding, nearly all on metals, had a median error of 26% (0.53 eV; always guessing the measured median gives 15%), too strong in 21 of 26, with the right sign in 48 of 62 changes over 0.1 eV. Whether the flat cluster of six is the lower gave the observed wetting in 50 of 59 pairs, and wrongly said 'wets' in 9 and 'does not wet' in 0, while guessing that metals alone are wetted gets 50. No nitride, silica or passivated face was among these. The search can miss a form's lowest cluster, and the slab, its mesh or a sheet's cell can be too small. A search of twice the effort from another seed, on 25 random pairs whose surface mostly stays intact, ended over 0.1 eV lower for 8 of 129 structures and as much higher for 1 (by at most 1.2 eV, or 11% of that one's binding against free atoms). It found 6 forms that the first hadn't, and missed 3. With a denser mesh (and a metal one layer thicker) or a wider sheet, the binding per atom of 12 clusters of four against free atoms moved by at most 0.09 eV (2%). Heaped less flat moved by at most 0.11 eV (10% of its mean size), but for one case whose new search missed the lowest heap, by 2.0 eV."], "members": [{"member": "2 atoms", "r²SCAN+rVV10": 1.97, "RPBE": 1.74}, {"member": "3 atoms", "r²SCAN+rVV10": 1.63, "RPBE": 1.45}, {"member": "4 atoms", "r²SCAN+rVV10": 1.53, "RPBE": 1.34}, {"member": "5 atoms", "r²SCAN+rVV10": 1.41, "RPBE": 1.24}, {"member": "6 atoms", "note": "Its own record lists doubts.", "r²SCAN+rVV10": 1.37, "RPBE": 1.22}], "agreement": {"margin": 0.04, "RPBE against r²SCAN+rVV10": {"on_each_member's_sign": {"agree": 5, "disagree": 0}, "on_each_pair's_order": {"agree": 9, "disagree": 0, "too_close_to_tell": 1}, "mean_difference": -0.184, "mean_absolute_difference_as_percent_of_the_mean_size": 11.6, "mean_absolute_difference_in_changes_between_members_as_percent_of_their_mean_size": 12.7}}}, {"quantity": "heaped less flat, for the whole cluster (positive if flat is lower), in eV", "methods_and_checks": ["Slab DFT in our DFT code, on the lowest flat and heaped clusters that a search with learned potentials and DFT found. Each semilocal method relaxed those, and any hybrid's or VASP's values are single points. A positive binding is a gain. One that breaks or much stretches a bond of the slab counts as reacted, and is used only where no other was found, or where most clusters react. A cluster is heaped if an atom sits on top of others, or stands over 1.2 Å above one and clearly further from the slab, so an upright one counts. Any other is called flat, and can be tilted, puckered or even three-dimensional. Either may be a saddle. This method missed our own marks against measurements. In r²SCAN+rVV10, dimers' binding on metals had a median error of 47% (0.09 eV; always guessing the measured median gives 34%), too strong in 6 of 14, with the right sign in 10 of 11 changes over 0.1 eV. Lone atoms' binding, nearly all on metals, had a median error of 26% (0.53 eV; always guessing the measured median gives 15%), too strong in 21 of 26, with the right sign in 48 of 62 changes over 0.1 eV. Whether the flat cluster of six is the lower gave the observed wetting in 50 of 59 pairs, and wrongly said 'wets' in 9 and 'does not wet' in 0, while guessing that metals alone are wetted gets 50. No nitride, silica or passivated face was among these. The search can miss a form's lowest cluster, and the slab, its mesh or a sheet's cell can be too small. A search of twice the effort from another seed, on 25 random pairs whose surface mostly stays intact, ended over 0.1 eV lower for 8 of 129 structures and as much higher for 1 (by at most 1.2 eV, or 11% of that one's binding against free atoms). It found 6 forms that the first hadn't, and missed 3. With a denser mesh (and a metal one layer thicker) or a wider sheet, the binding per atom of 12 clusters of four against free atoms moved by at most 0.09 eV (2%). Heaped less flat moved by at most 0.11 eV (10% of its mean size), but for one case whose new search missed the lowest heap, by 2.0 eV."], "members": [{"member": "4 atoms", "r²SCAN+rVV10": -0.03, "RPBE": -0.15}, {"member": "5 atoms", "r²SCAN+rVV10": -0.29, "RPBE": -0.24}, {"member": "6 atoms", "note": "Its own record lists doubts.", "r²SCAN+rVV10": -0.08, "RPBE": 0.01}], "agreement": {"margin": 0.05, "RPBE against r²SCAN+rVV10": {"on_each_member's_sign": {"agree": 1, "disagree": 0, "too_close_to_tell": 2}, "on_each_pair's_order": {"agree": 2, "disagree": 0, "too_close_to_tell": 1}, "mean_difference": 0.00667, "mean_absolute_difference_as_percent_of_the_mean_size": 65.0, "mean_absolute_difference_in_changes_between_members_as_percent_of_their_mean_size": 80.8}}}]}